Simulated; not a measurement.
{"material": "Pn-3m SiC₂N₄(110) on Fd-3m Ag₂MoO₄(110)", "family": "junctions of semiconductors and insulators", "design": {"substrate": "Ag2MoO4", "film": "SiC2N4", "fit": 1}, "method": "One abrupt interface between two stoichiometric slabs in vacuum, at 0 K, with the film strained to the substrate. Indices are on the axes of each space group's standard setting. Each crystal was relaxed beforehand in r²SCAN+rVV10 in VASP. The learned potential PET-MAD ranked its faces and endings, and with D3 chose the arrangement, and but for magnetic metals and some other magnets set the film's thinning and inner displacements and each slab's far face, which DFT holds as they are. r²SCAN+rVV10 in our DFT code (PAW, 480 eV, dipole correction) relaxed up to 6 Å on each side of the interface, and the same atoms of each slab alone, for up to three pairs of endings. The values are those of the pair with the highest work of separation less the cost of its two cuts, which is the potential's less what the bare slabs gain in DFT. Band edges are those of the unstrained bulk crystals in HSE06, plus any spin–orbit shift from r²SCAN in VASP, lined up by the atoms' potentials in each slab's middle, and followed to the interface along any field there.", "check_against_measurements": {"summary": "The valence offsets were compared with published measurements on 103 pairs, whatever face was measured, and the conduction offsets on 40, many of them derived from measured gaps. They were 0.91 and 0.93 eV off (root mean square). Half of the valence offsets were within 0.38 eV, but 19 missed by over 1 eV, and the worst by 3.9 eV. Sorted afterwards, those with a face that is said to be made neutral by a partly filled plane, or with a warning of a field, did no better than predicting no change, and those with a gap of over 6 eV were about 1.2 eV off. The work and the dipole are unchecked. About a fifth of the library was added after this comparison: most of its magnets, ordered alloys and semimetals, every crystal of over 24 atoms, and those with Pr, Nd or a noble gas.", "properties": {"valence offset": {"bar": "missed, with a mean error in a change of 0.92 eV, against a bar of 0.35 and 1.76 for predicting no change", "least_change_taken_as_resolved": "0.95 eV"}, "conduction offset": {"bar": "missed, with a mean error in a change of 0.70 eV, against a bar of 0.35 and 1.42 for predicting no change", "least_change_taken_as_resolved": "0.95 eV"}}}, "warnings": ["Nothing tests whether the two crystals would react, or whether this interface could be grown. Other faces, endings or oxygen contents can give very different values."], "caution": "Some of these results are doubtful; see the notes after them.", "substrate": {"formula": "Ag2MoO4", "space_group": "Fd-3m", "lattice_lengths_A": [9.24, 9.24, 9.24], "face": "(110)", "cells_in_the_ending": 1, "outer_planes_before_relaxing": "AgO₂, Ag₂Mo₂O₄ at 1.6 Å", "hse06_gap_eV": 3.5, "r2scan_rvv10_gap_without_spin_orbit_coupling_eV": 2.34, "spin_orbit_coupling_included": true, "bare_ionisation_energy_eV": 7.0, "bare_electron_affinity_eV": 3.51}, "film": {"formula": "SiC2N4", "space_group": "Pn-3m", "lattice_lengths_A": [6.639, 6.639, 6.639], "face": "(110)", "cells_in_the_ending": 1, "outer_planes_before_relaxing": "N, C at 1.0 Å, N at 2.0 Å", "note": "The lattice lengths are the unstrained crystal's, and the bare levels the strained film's.", "hse06_gap_eV": 5.56, "r2scan_rvv10_gap_without_spin_orbit_coupling_eV": 4.79, "spin_orbit_coupling_included": false, "bare_ionisation_energy_eV": 7.21, "bare_electron_affinity_eV": 1.65}, "fit": "1 cell of SiC₂N₄(110) on 1 of Ag₂MoO₄(110), with [001] along [1-10], in 60.4 Å² and 140 atoms; the film is strained by −1.6% and −1.6% in the plane and +2.7% along its normal", "values": {"valence_offset_eV": -0.63, "conduction_offset_eV": 1.43, "work_of_separation_J_per_m2": 1.03, "shortest_distance_across_A": 1.61, "interface_dipole_eV": -0.43, "alignment": "straddling (type I), with the lower conduction edge in Ag₂MoO₄ and the higher valence edge in Ag₂MoO₄"}, "standard_errors": {}, "definitions": {"valence_offset_eV": "The film's valence edge less the substrate's.", "conduction_offset_eV": "The film's conduction edge less the substrate's.", "work_of_separation_J_per_m2": "The energy to part the interface into two relaxed slabs, with the film still strained.", "shortest_distance_across_A": "The shortest distance between an atom of the substrate and one of the film.", "interface_dipole_eV": "How far joining raises the film's levels against the substrate's, from where a common vacuum level puts them."}, "search": ["the learned potential PET-MAD, with D3's dispersion, relaxed 32 placings, and has a work of separation of 1.67 J/m² for this one", "Ag₂MoO₄ ends, before relaxing and in one cell of its face, in AgO₂, Ag₂Mo₂O₄ at 1.6 Å", "SiC₂N₄ ends, before relaxing and in one cell of its face, in N, C at 1.0 Å, N at 2.0 Å"], "other_endings": [], "bonding": "shortest distance across 1.61 Å (Si–O, the film's atom first); contacts within 1.17 times their covalent radii and 0.7 Å of both atoms' shortest: Si–O 1.7 per nm² at 1.61 Å, N–Ag 5.0 per nm² at 2.17–2.38 Å", "structure": {"cell_A": [[6.534, 0.0, 0.0], [0.0, 9.24, 0.0], [0.0, 0.0, 51.84]], "symbols": "Ag O O Ag Ag Mo Mo O O O O O O Ag Ag O O Ag Ag Mo Mo O O O O O O Ag Ag O O Ag Ag Mo Mo O O O O O O Ag Ag O O Ag Ag Mo Mo O O O O O O Ag Ag O O Ag Ag Mo Mo O O O O O O Ag Ag O O Ag Ag Mo Mo O O O O O O Ag N C N Si Si C C N N N N N N C C N N Si Si C C N N N N N N C C N N Si Si C C N N N N N N C C N N Si Si C C N N N N N C N", "substrate_atoms": 84, "positions_from_the_learned_potential_A": [[0.5, 8.7, 7.03], [3.54, 0.6, 6.7], [6.44, 1.49, 6.74], [4.96, 5.6, 8.22], [1.75, 5.44, 8.14], [3.47, 8.62, 7.88], [6.42, 2.38, 8.24], [1.39, 3.34, 8.38], [2.17, 7.41, 7.42], [5.0, 3.45, 8.27], [5.07, 7.75, 7.93], [6.35, 1.23, 9.62], [3.14, 0.18, 9.43], [3.24, 3.16, 9.83], [0.04, 8.08, 9.89], [0.1, 5.69, 10.06], [3.3, 6.02, 10.02], [1.7, 1.15, 11.31], [4.73, 1.18, 11.38], [0.03, 4.61, 11.46], [3.27, 6.99, 11.49], [4.72, 8.01, 11.54], [5.08, 3.62, 11.39], [1.79, 7.99, 11.53], [1.45, 3.54, 11.46], [3.27, 5.9, 12.9], [0.0, 5.65, 12.9], [0.0, 8.08, 13.08], [3.27, 3.46, 13.08], [3.27, 1.03, 13.26], [0.0, 1.28, 13.26], [4.9, 5.77, 14.71], [1.63, 5.77, 14.71], [3.27, 0.0, 14.71], [0.0, 2.31, 14.71], [1.45, 3.34, 14.71], [1.81, 8.21, 14.71], [5.08, 3.34, 14.71], [4.72, 8.21, 14.71], [0.0, 1.28, 16.17], [3.27, 1.03, 16.17], [3.27, 3.46, 16.35], [0.0, 8.08, 16.35], [0.0, 5.65, 16.53], [3.27, 5.9, 16.53], [1.63, 1.16, 17.98], [4.9, 1.16, 17.98], [0.0, 4.62, 17.98], [3.27, 6.93, 17.98], [4.72, 7.96, 17.98], [5.08, 3.59, 17.98], [1.81, 7.96, 17.98], [1.45, 3.59, 17.98], [3.27, 5.9, 19.43], [0.0, 5.65, 19.43], [0.0, 8.08, 19.61], [3.27, 3.46, 19.61], [3.27, 1.03, 19.79], [0.0, 1.28, 19.79], [5.15, 5.84, 21.25], [1.57, 5.78, 21.21], [3.22, 0.03, 21.26], [6.53, 2.3, 21.25], [1.46, 3.33, 21.27], [1.76, 8.25, 21.2], [5.11, 3.36, 21.23], [4.68, 8.26, 21.33], [6.51, 1.25, 22.67], [3.19, 1.12, 22.66], [3.32, 3.43, 22.96], [0.01, 8.05, 23.03], [0.72, 5.72, 23.5], [3.44, 5.79, 22.74], [1.49, 0.9, 24.91], [4.64, 0.82, 24.25], [0.36, 4.55, 24.76], [3.29, 6.7, 24.29], [4.89, 7.3, 24.64], [5.37, 3.85, 24.36], [2.23, 8.11, 24.15], [1.52, 3.23, 24.71], [2.69, 5.62, 25.58], [6.53, 5.22, 26.49], [3.68, 3.91, 26.4], [5.58, 5.05, 45.14], [5.13, 5.25, 44.06], [4.71, 5.48, 42.9], [3.7, 5.57, 41.66], [0.85, 0.88, 40.77], [2.28, 3.04, 41.49], [1.77, 7.67, 41.33], [1.91, 1.85, 41.55], [2.71, 4.14, 41.42], [0.94, 8.49, 40.87], [2.49, 6.83, 41.71], [6.15, 1.53, 39.87], [4.45, 5.85, 40.17], [5.39, 0.89, 39.14], [5.18, 5.41, 39.31], [4.63, 0.34, 38.42], [5.84, 4.97, 38.43], [3.66, 0.35, 37.05], [0.26, 4.97, 37.05], [1.97, 7.27, 37.05], [1.97, 2.67, 37.05], [1.14, 6.41, 37.06], [2.78, 8.15, 37.05], [1.14, 3.53, 37.04], [2.78, 1.79, 37.06], [5.83, 4.98, 35.67], [4.62, 0.36, 35.68], [5.24, 4.97, 34.63], [5.23, 0.35, 34.64], [4.63, 4.96, 33.6], [5.84, 0.35, 33.61], [3.66, 4.97, 32.23], [0.26, 0.35, 32.23], [1.97, 2.65, 32.23], [1.97, 7.29, 32.23], [1.14, 1.79, 32.23], [2.78, 3.53, 32.23], [1.14, 8.15, 32.22], [2.78, 6.41, 32.24], [5.81, 0.33, 30.86], [4.62, 4.95, 30.83], [4.77, 0.42, 30.27], [5.03, 5.48, 29.83], [3.73, 0.44, 29.66], [5.44, 5.96, 28.79], [3.09, 1.32, 28.36], [0.36, 5.87, 27.92], [1.63, 8.42, 27.6], [1.76, 3.69, 28.8], [1.02, 7.41, 27.77], [2.23, 0.22, 27.37], [1.47, 4.86, 28.75], [2.04, 2.52, 28.94], [4.29, 2.12, 27.43], [5.14, 1.49, 26.72], [5.92, 0.93, 26.02]], "relaxed_positions_A": [[0.5, 8.7, 7.03], [3.54, 0.6, 6.7], [6.44, 1.49, 6.74], [4.96, 5.6, 8.22], [1.75, 5.44, 8.14], [3.47, 8.62, 7.88], [6.42, 2.38, 8.24], [1.39, 3.34, 8.38], [2.17, 7.41, 7.42], [5.0, 3.45, 8.27], [5.07, 7.75, 7.93], [6.35, 1.23, 9.62], [3.14, 0.18, 9.43], [3.24, 3.16, 9.83], [0.04, 8.08, 9.89], [0.1, 5.69, 10.06], [3.3, 6.02, 10.02], [1.7, 1.15, 11.31], [4.73, 1.18, 11.38], [0.03, 4.61, 11.46], [3.27, 6.99, 11.49], [4.72, 8.01, 11.54], [5.08, 3.62, 11.39], [1.79, 7.99, 11.53], [1.45, 3.54, 11.46], [3.27, 5.9, 12.9], [0.0, 5.65, 12.9], [0.0, 8.08, 13.08], [3.27, 3.46, 13.08], [3.27, 1.03, 13.26], [0.0, 1.28, 13.26], [4.9, 5.77, 14.71], [1.63, 5.77, 14.71], [3.27, 0.0, 14.71], [0.0, 2.31, 14.71], [1.45, 3.34, 14.71], [1.81, 8.21, 14.71], [5.08, 3.34, 14.71], [4.72, 8.21, 14.71], [0.0, 1.28, 16.17], [3.27, 1.03, 16.17], [3.27, 3.46, 16.35], [0.0, 8.08, 16.35], [0.0, 5.65, 16.53], [3.27, 5.9, 16.53], [1.63, 1.16, 17.98], [4.9, 1.16, 17.98], [0.0, 4.62, 17.98], [3.27, 6.93, 17.98], [4.72, 7.96, 17.98], [5.08, 3.59, 17.98], [1.81, 7.96, 17.98], [1.45, 3.59, 17.98], [3.27, 5.9, 19.43], [0.0, 5.65, 19.43], [0.0, 8.08, 19.61], [3.27, 3.46, 19.61], [3.27, 1.03, 19.79], [0.0, 1.28, 19.79], [5.1, 5.83, 21.2], [1.58, 5.77, 21.23], [3.22, 0.02, 21.25], [6.54, 2.29, 21.26], [1.46, 3.32, 21.29], [1.77, 8.23, 21.19], [5.1, 3.34, 21.25], [4.68, 8.26, 21.33], [6.52, 1.22, 22.67], [3.16, 1.12, 22.66], [3.36, 3.43, 22.99], [-0.01, 8.03, 23.02], [0.65, 5.73, 23.49], [3.45, 5.81, 22.77], [1.48, 0.94, 24.83], [4.64, 0.83, 24.22], [0.36, 4.57, 24.77], [3.28, 6.72, 24.31], [4.88, 7.3, 24.72], [5.35, 3.85, 24.41], [2.23, 8.13, 24.14], [1.53, 3.26, 24.67], [2.61, 5.65, 25.59], [6.53, 5.21, 26.52], [3.66, 3.98, 26.39], [5.57, 4.89, 45.05], [5.12, 5.1, 43.98], [4.7, 5.32, 42.82], [3.69, 5.41, 41.57], [0.84, 0.73, 40.68], [2.27, 2.89, 41.41], [1.76, 7.52, 41.24], [1.9, 1.69, 41.47], [2.7, 3.98, 41.33], [0.93, 8.34, 40.78], [2.48, 6.68, 41.63], [6.15, 1.37, 39.79], [4.44, 5.7, 40.08], [5.38, 0.73, 39.05], [5.17, 5.26, 39.23], [4.62, 0.19, 38.34], [5.83, 4.81, 38.35], [3.66, 0.2, 36.97], [0.25, 4.81, 36.97], [1.96, 7.12, 36.97], [1.96, 2.51, 36.96], [1.13, 6.25, 36.97], [2.77, 8.0, 36.97], [1.14, 3.38, 36.96], [2.78, 1.64, 36.98], [5.82, 4.83, 35.59], [4.61, 0.2, 35.59], [5.23, 4.82, 34.55], [5.22, 0.2, 34.56], [4.62, 4.81, 33.51], [5.83, 0.19, 33.53], [3.66, 4.82, 32.15], [0.25, 0.19, 32.14], [1.96, 2.5, 32.14], [1.96, 7.13, 32.14], [1.13, 1.63, 32.15], [2.77, 3.38, 32.15], [1.14, 8.0, 32.13], [2.78, 6.26, 32.16], [5.81, 0.16, 30.77], [4.6, 4.81, 30.75], [4.76, 0.38, 30.22], [5.07, 5.41, 29.82], [3.7, 0.53, 29.66], [5.52, 6.0, 28.86], [3.07, 1.37, 28.32], [0.4, 5.9, 27.92], [1.64, 8.45, 27.56], [1.76, 3.73, 28.79], [1.01, 7.45, 27.72], [2.25, 0.25, 27.33], [1.53, 4.92, 28.76], [1.99, 2.55, 28.9], [4.29, 2.18, 27.42], [5.13, 1.55, 26.69], [5.93, 1.02, 25.99]], "largest_force_eV_per_A": 0.041}, "notes_on_the_results": {"known_limit": "An outer plane is only partly filled on SiC₂N₄(110) (which keeps N of a plane of N₂) and Ag₂MoO₄(110) (which keeps AgO₂ of a plane of Ag₂O₄). Such a face's bare levels may be far from a real surface's, and so may the line-up where the crystals hardly bond. The comparison with measurements didn't count these among its partly filled polar planes. Our DFT code often warns that a k-mesh, which is shifted off Γ, lacks the crystal's symmetry. For 107 bulk crystals with that warning, the HSE06 gaps were within 0.1 eV of VASP's. Its effect on the slabs is untested.", "warnings": ["The slab of Ag₂MoO₄ carries a field, by which its levels are put 0.17 eV lower at the interface than in its middle. The values are less sure for that.", "The slab of SiC₂N₄ carries a field, by which its levels are put 0.27 eV higher at the interface than in its middle. The values are less sure for that.", "Alone, the slab of SiC₂N₄ has states deep in its gap, as a face that isn't fully reconstructed does. Its bare levels, the dipole and the work may therefore be far from a real surface's.", "The joined cell has rearranged, moving an atom of N in SiC₂N₄ by 2.5 Å, and another search could end elsewhere.", "Alone, the slab of SiC₂N₄ has rearranged, moving an atom of N by 4.0 Å. Its bare levels are that slab's, and the work is measured against it.", "In the joined cell, through much of the slab of SiC₂N₄, some distances between neighbours have changed by about 0.9 Å beyond any strain, so it may no longer have the structure that is named."]}, "run_times": ["structure search with the learned potential PET-MAD and D3 (140 atoms): 743 s on 16 vCPUs (AMD EPYC).", "r²SCAN+rVV10 potentials and edges of a bulk crystal in our DFT code, 2 runs (14 atoms): 5 to 8 s each on 16 vCPUs (AMD EPYC, Intel Xeon).", "HSE06 band edges of a bulk crystal in our DFT code, 2 runs (14 atoms): 7 to 13 s each on 16 vCPUs (AMD EPYC).", "r²SCAN+rVV10 relaxation of a slab in our DFT code, 2 runs (84 to 140 atoms): 67 to 488 s each on 16 vCPUs (AMD EPYC).", "r²SCAN+rVV10 single point of a slab in our DFT code, 2 runs (84 to 140 atoms): 85 to 96 s each on 16 vCPUs (AMD EPYC, Intel Xeon).", "r²SCAN+rVV10 relaxation of a slab in our DFT code (56 atoms): 490 s on 16 vCPUs (AMD EPYC).", "r²SCAN+rVV10 relaxation of a slab in our DFT code (56 atoms): 108 s on 16 vCPUs (AMD EPYC).", "r²SCAN+rVV10 single point of a slab in our DFT code (56 atoms): 54 s on 16 vCPUs (AMD EPYC)."]}